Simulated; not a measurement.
{"material": "P6₃/mmc MoSe₂(0001) on R-3m CuInO₂(11-20)", "family": "junctions of semiconductors and insulators", "design": {"substrate": "CuInO2", "film": "MoSe2", "fit": 1}, "method": "One abrupt interface between two stoichiometric slabs in vacuum, at 0 K, with the film strained to the substrate. Indices are on the axes of each space group's standard setting. Each crystal was relaxed beforehand in r²SCAN+rVV10 in VASP. The learned potential PET-MAD ranked its faces and endings, and with D3 chose the arrangement, and but for magnetic metals and some other magnets set the film's thinning and inner displacements and each slab's far face, which DFT holds as they are. r²SCAN+rVV10 in our DFT code (PAW, 480 eV, dipole correction) relaxed up to 6 Å on each side of the interface, and the same atoms of each slab alone, for up to three pairs of endings. The values are those of the pair with the highest work of separation less the cost of its two cuts, which is the potential's less what the bare slabs gain in DFT. Band edges are those of the unstrained bulk crystals in HSE06, plus any spin–orbit shift from r²SCAN in VASP, lined up by the atoms' potentials in each slab's middle, and followed to the interface along any field there.", "check_against_measurements": {"summary": "The valence offsets were compared with published measurements on 103 pairs, whatever face was measured, and the conduction offsets on 40, many of them derived from measured gaps. They were 0.91 and 0.93 eV off (root mean square). Half of the valence offsets were within 0.38 eV, but 19 missed by over 1 eV, and the worst by 3.9 eV. Sorted afterwards, those with a face that is said to be made neutral by a partly filled plane, or with a warning of a field, did no better than predicting no change, and those with a gap of over 6 eV were about 1.2 eV off. The work and the dipole are unchecked. About a fifth of the library was added after this comparison: most of its magnets, ordered alloys and semimetals, every crystal of over 24 atoms, and those with Pr, Nd or a noble gas.", "properties": {"valence offset": {"bar": "missed, with a mean error in a change of 0.92 eV, against a bar of 0.35 and 1.76 for predicting no change", "least_change_taken_as_resolved": "0.95 eV"}, "conduction offset": {"bar": "missed, with a mean error in a change of 0.70 eV, against a bar of 0.35 and 1.42 for predicting no change", "least_change_taken_as_resolved": "0.95 eV"}}}, "known_limit": "Our DFT code often warns that a k-mesh, which is shifted off Γ, lacks the crystal's symmetry. For 107 bulk crystals with that warning, the HSE06 gaps were within 0.1 eV of VASP's. Its effect on the slabs is untested.", "warnings": ["Nothing tests how far the two crystals would react in time, or whether this interface could be grown. Other faces, endings or oxygen contents can give very different values."], "substrate": {"formula": "CuInO2", "space_group": "R-3m", "lattice_lengths_A": [3.299, 3.299, 17.358], "face": "(11-20)", "cells_in_the_ending": 1, "outer_planes_before_relaxing": "CuInO₂, CuInO₂ at 1.6 Å", "on_the_relaxed_bare_face": "each element's outermost atom lies at a depth of 0.0 Å for O, 0.1 Å for In and 0.1 Å for Cu", "hse06_gap_eV": 1.69, "r2scan_rvv10_gap_without_spin_orbit_coupling_eV": 0.66, "spin_orbit_coupling_included": true, "bare_ionisation_energy_eV": 5.28, "bare_electron_affinity_eV": 3.59}, "film": {"formula": "MoSe2", "space_group": "P6_3/mmc", "lattice_lengths_A": [3.31, 3.31, 13.126], "face": "(0001)", "cells_in_the_ending": 1, "outer_planes_before_relaxing": "Se, Mo at 1.7 Å", "on_the_relaxed_bare_face": "each element's outermost atom lies at a depth of 0.0 Å for Se and 1.7 Å for Mo", "note": "The lattice lengths are the unstrained crystal's, and the bare levels the strained film's.", "hse06_gap_eV": 1.4, "r2scan_rvv10_gap_without_spin_orbit_coupling_eV": 1.0, "spin_orbit_coupling_included": true, "bare_ionisation_energy_eV": 5.37, "bare_electron_affinity_eV": 3.97}, "fit": "7 cells of MoSe₂(0001) on 2 of CuInO₂(11-20), with [1-100] along [1-100], in 66.1 Å² and 196 atoms; the film is strained by +4.0% and −4.2% in the plane and +0.6% along its normal", "values": {"valence_offset_eV": -0.13, "conduction_offset_eV": -0.42, "work_of_separation_J_per_m2": 0.56, "shortest_distance_across_A": 2.83, "interface_dipole_eV": -0.04, "alignment": "between types I and II, as the two valence edges are nearly level"}, "standard_errors": {}, "definitions": {"valence_offset_eV": "The film's valence edge less the substrate's.", "conduction_offset_eV": "The film's conduction edge less the substrate's.", "work_of_separation_J_per_m2": "The energy to part the interface into two relaxed slabs, with the film still strained.", "shortest_distance_across_A": "The shortest distance between an atom of the substrate and one of the film.", "interface_dipole_eV": "How far joining raises the film's levels against the substrate's, from where a common vacuum level puts them."}, "search": ["the learned potential PET-MAD, with D3's dispersion, relaxed 32 placings, and has a work of separation of 0.64 J/m² for this one", "CuInO₂ ends, before relaxing and in one cell of its face, in CuInO₂, CuInO₂ at 1.6 Å", "MoSe₂ ends, before relaxing and in one cell of its face, in Se, Mo at 1.7 Å"], "other_endings": [], "bonding": "shortest distance across 2.83 Å (Se–Cu, the film's atom first); contacts within 1.17 times their covalent radii and 0.7 Å of both atoms' shortest: Se–Cu 3.0 per nm² at 2.83–2.88 Å", "structure": {"cell_A": [[5.715, 0.0, 0.0], [-1.905, 11.572, 0.0], [0.0, 0.0, 60.48]], "symbols": "Cu In O O Cu In O O Cu In O O Cu In O O Cu In O O Cu In O O Cu In O O Cu In O O Cu In O O Cu In O O Cu In O O Cu In O O Cu In O O Cu In O O Cu In O O Cu In O O Cu In O O Cu In O O Cu In O O Cu In O O Cu In O O Cu In O O Cu In O O Cu In O O Cu In O O Cu In O O Cu In O O Cu In O O Se Mo Se Se Mo Se Se Mo Se Se Mo Se Se Mo Se Se Mo Se Se Mo Se Se Mo Se Se Mo Se Se Mo Se Se Mo Se Se Mo Se Se Mo Se Se Mo Se Se Mo Se Se Mo Se Se Mo Se Se Mo Se Se Mo Se Se Mo Se Se Mo Se Se Mo Se Se Mo Se Se Mo Se Se Mo Se Se Mo Se Se Mo Se Se Mo Se", "substrate_atoms": 112, "positions_from_the_learned_potential_A": [[0.95, 11.56, 6.79], [0.95, 2.88, 6.76], [4.94, 3.95, 6.66], [2.68, 1.81, 6.67], [3.81, 11.57, 8.41], [3.81, 2.89, 8.19], [1.94, 3.97, 8.33], [-0.04, 1.8, 8.34], [0.96, 11.57, 9.9], [0.95, 2.89, 9.94], [4.76, 3.95, 9.91], [2.86, 1.83, 9.91], [5.71, 0.0, 11.56], [3.81, 2.89, 11.56], [1.9, 3.95, 11.56], [-0.0, 1.83, 11.56], [2.86, 0.0, 13.21], [0.95, 2.89, 13.21], [4.76, 3.95, 13.21], [2.86, 1.83, 13.21], [5.71, 0.0, 14.86], [3.81, 2.89, 14.86], [1.9, 3.95, 14.86], [-0.0, 1.83, 14.86], [2.86, 0.0, 16.51], [0.95, 2.89, 16.51], [4.76, 3.95, 16.51], [2.86, 1.83, 16.51], [5.71, 0.0, 18.16], [3.81, 2.89, 18.16], [1.9, 3.95, 18.16], [-0.0, 1.83, 18.16], [2.86, 0.0, 19.81], [0.95, 2.89, 19.81], [4.76, 3.95, 19.81], [2.86, 1.83, 19.81], [5.71, 0.0, 21.46], [3.81, 2.89, 21.46], [1.9, 3.95, 21.46], [-0.0, 1.83, 21.46], [2.86, 0.0, 23.11], [0.95, 2.89, 23.11], [4.76, 3.95, 23.11], [2.86, 1.83, 23.11], [0.01, 0.0, 24.78], [3.81, 2.89, 24.74], [1.91, 3.96, 24.73], [0.0, 1.83, 24.73], [2.85, 0.0, 26.28], [0.96, 2.9, 26.45], [4.79, 3.98, 26.35], [2.84, 1.81, 26.35], [0.0, 0.0, 27.76], [3.82, 2.9, 27.96], [2.07, 3.98, 27.91], [-0.16, 1.81, 27.91], [4.76, 5.77, 6.79], [2.86, 8.67, 6.76], [1.13, 9.74, 6.66], [-1.13, 7.6, 6.67], [1.9, 5.78, 8.41], [0.0, 8.67, 8.19], [3.85, 9.76, 8.33], [1.87, 7.59, 8.34], [-0.95, 5.78, 9.9], [2.86, 8.68, 9.94], [0.95, 9.74, 9.91], [-0.95, 7.61, 9.91], [1.9, 5.79, 11.56], [-0.0, 8.68, 11.56], [3.81, 9.74, 11.56], [1.9, 7.62, 11.56], [4.76, 5.79, 13.21], [2.86, 8.68, 13.21], [0.95, 9.74, 13.21], [-0.95, 7.62, 13.21], [1.9, 5.79, 14.86], [-0.0, 8.68, 14.86], [3.81, 9.74, 14.86], [1.9, 7.62, 14.86], [4.76, 5.79, 16.51], [2.86, 8.68, 16.51], [0.95, 9.74, 16.51], [-0.95, 7.62, 16.51], [1.9, 5.79, 18.16], [-0.0, 8.68, 18.16], [3.81, 9.74, 18.16], [1.9, 7.62, 18.16], [4.76, 5.79, 19.81], [2.86, 8.68, 19.81], [0.95, 9.74, 19.81], [-0.95, 7.62, 19.81], [1.9, 5.79, 21.46], [-0.0, 8.68, 21.46], [3.81, 9.74, 21.46], [1.9, 7.62, 21.46], [4.76, 5.79, 23.11], [2.86, 8.68, 23.11], [0.95, 9.74, 23.11], [-0.95, 7.62, 23.11], [1.9, 5.79, 24.78], [-0.0, 8.68, 24.74], [3.81, 9.74, 24.73], [1.9, 7.62, 24.73], [-0.95, 5.79, 26.28], [2.85, 8.68, 26.44], [0.97, 9.77, 26.34], [-0.98, 7.59, 26.34], [1.91, 5.79, 27.77], [-0.01, 8.68, 27.95], [3.96, 9.76, 27.89], [1.74, 7.6, 27.9], [0.6, 7.84, 53.82], [1.42, 6.15, 52.16], [0.6, 7.84, 50.51], [1.35, 6.15, 47.18], [0.53, 7.83, 45.52], [1.35, 6.15, 43.86], [0.55, 7.82, 40.59], [1.36, 6.14, 38.93], [0.55, 7.82, 37.27], [1.31, 6.15, 33.94], [0.48, 7.81, 32.28], [1.3, 6.11, 30.65], [0.88, 11.14, 53.82], [1.69, 9.46, 52.16], [0.88, 11.14, 50.51], [1.62, 9.45, 47.18], [0.81, 11.14, 45.52], [1.62, 9.46, 43.86], [0.82, 11.13, 40.59], [1.63, 9.45, 38.93], [0.82, 11.13, 37.27], [1.57, 9.44, 33.93], [0.74, 11.12, 32.3], [1.55, 9.45, 30.63], [3.6, 9.49, 53.82], [4.41, 7.81, 52.16], [3.6, 9.49, 50.51], [4.34, 7.8, 47.18], [3.53, 9.48, 45.52], [4.34, 7.8, 43.86], [3.54, 9.48, 40.59], [4.35, 7.79, 38.93], [3.54, 9.48, 37.27], [4.29, 7.79, 33.93], [3.48, 9.47, 32.27], [4.3, 7.78, 30.61], [3.05, 2.88, 53.82], [3.87, 1.2, 52.16], [3.05, 2.88, 50.51], [3.8, 1.19, 47.18], [2.98, 2.87, 45.52], [3.8, 1.19, 43.86], [3.0, 2.86, 40.59], [3.81, 1.18, 38.93], [3.0, 2.86, 37.27], [3.74, 1.17, 33.97], [2.94, 2.86, 32.32], [3.74, 1.19, 30.66], [0.06, 1.23, 53.82], [-1.03, 11.11, 52.16], [0.06, 1.23, 50.51], [-1.1, 11.11, 47.18], [-0.01, 1.22, 45.52], [-1.1, 11.11, 43.86], [0.0, 1.21, 40.59], [-1.09, 11.1, 38.93], [0.0, 1.21, 37.27], [-1.16, 11.08, 33.95], [-0.06, 1.21, 32.32], [-1.15, 11.12, 30.65], [3.32, 6.18, 53.82], [4.14, 4.5, 52.16], [3.32, 6.19, 50.51], [4.07, 4.5, 47.18], [3.26, 6.18, 45.52], [4.07, 4.5, 43.86], [3.27, 6.17, 40.59], [4.08, 4.49, 38.93], [3.27, 6.17, 37.27], [4.02, 4.5, 33.97], [3.21, 6.16, 32.28], [4.04, 4.45, 30.66], [0.33, 4.53, 53.82], [1.14, 2.85, 52.16], [0.33, 4.53, 50.51], [1.08, 2.84, 47.18], [0.26, 4.52, 45.52], [1.08, 2.84, 43.86], [0.27, 4.52, 40.59], [1.09, 2.83, 38.93], [0.28, 4.52, 37.27], [1.03, 2.82, 33.98], [0.22, 4.5, 32.32], [1.04, 2.82, 30.68]], "relaxed_positions_A": [[0.95, 11.56, 6.79], [0.95, 2.88, 6.76], [4.94, 3.95, 6.66], [2.68, 1.81, 6.67], [3.81, 11.57, 8.41], [3.81, 2.89, 8.19], [1.94, 3.97, 8.33], [-0.04, 1.8, 8.34], [0.96, 11.57, 9.9], [0.95, 2.89, 9.94], [4.76, 3.95, 9.91], [2.86, 1.83, 9.91], [5.71, 0.0, 11.56], [3.81, 2.89, 11.56], [1.9, 3.95, 11.56], [0.0, 1.83, 11.56], [2.86, 0.0, 13.21], [0.95, 2.89, 13.21], [4.76, 3.95, 13.21], [2.86, 1.83, 13.21], [5.71, 0.0, 14.86], [3.81, 2.89, 14.86], [1.9, 3.95, 14.86], [0.0, 1.83, 14.86], [2.86, 0.0, 16.51], [0.95, 2.89, 16.51], [4.76, 3.95, 16.51], [2.86, 1.83, 16.51], [5.71, 0.0, 18.16], [3.81, 2.89, 18.16], [1.9, 3.95, 18.16], [0.0, 1.83, 18.16], [2.86, 0.0, 19.81], [0.95, 2.89, 19.81], [4.76, 3.95, 19.81], [2.86, 1.83, 19.81], [5.71, 0.0, 21.46], [3.81, 2.89, 21.46], [1.9, 3.95, 21.46], [0.0, 1.83, 21.46], [2.86, 0.0, 23.11], [0.95, 2.89, 23.11], [4.76, 3.95, 23.11], [2.86, 1.83, 23.11], [-0.0, 0.0, 24.77], [3.81, 2.89, 24.73], [1.91, 3.95, 24.76], [0.0, 1.83, 24.76], [2.86, 0.0, 26.3], [0.95, 2.9, 26.45], [4.79, 3.98, 26.36], [2.84, 1.81, 26.37], [-0.01, 0.01, 27.87], [3.81, 2.9, 27.94], [2.06, 3.97, 27.96], [-0.15, 1.82, 27.96], [4.76, 5.77, 6.79], [2.86, 8.67, 6.76], [1.13, 9.74, 6.66], [-1.13, 7.6, 6.67], [1.9, 5.78, 8.41], [0.0, 8.67, 8.19], [3.85, 9.76, 8.33], [1.87, 7.59, 8.34], [-0.95, 5.78, 9.9], [2.86, 8.68, 9.94], [0.95, 9.74, 9.91], [-0.95, 7.61, 9.91], [1.9, 5.79, 11.56], [0.0, 8.68, 11.56], [3.81, 9.74, 11.56], [1.9, 7.62, 11.56], [4.76, 5.79, 13.21], [2.86, 8.68, 13.21], [0.95, 9.74, 13.21], [-0.95, 7.62, 13.21], [1.9, 5.79, 14.86], [0.0, 8.68, 14.86], [3.81, 9.74, 14.86], [1.9, 7.62, 14.86], [4.76, 5.79, 16.51], [2.86, 8.68, 16.51], [0.95, 9.74, 16.51], [-0.95, 7.62, 16.51], [1.9, 5.79, 18.16], [0.0, 8.68, 18.16], [3.81, 9.74, 18.16], [1.9, 7.62, 18.16], [4.76, 5.79, 19.81], [2.86, 8.68, 19.81], [0.95, 9.74, 19.81], [-0.95, 7.62, 19.81], [1.9, 5.79, 21.46], [0.0, 8.68, 21.46], [3.81, 9.74, 21.46], [1.9, 7.62, 21.46], [4.76, 5.79, 23.11], [2.86, 8.68, 23.11], [0.95, 9.74, 23.11], [-0.95, 7.62, 23.11], [1.91, 5.79, 24.78], [-0.0, 8.68, 24.73], [3.81, 9.74, 24.75], [1.91, 7.62, 24.75], [-0.95, 5.79, 26.3], [2.86, 8.68, 26.45], [0.97, 9.77, 26.36], [-0.98, 7.59, 26.35], [1.91, 5.79, 27.87], [-0.0, 8.68, 27.93], [3.97, 9.77, 27.93], [1.75, 7.6, 27.95], [0.56, 7.88, 53.76], [1.37, 6.2, 52.1], [0.56, 7.88, 50.45], [1.31, 6.19, 47.12], [0.49, 7.87, 45.46], [1.31, 6.19, 43.8], [0.5, 7.86, 40.53], [1.32, 6.18, 38.87], [0.5, 7.86, 37.21], [1.31, 6.14, 33.92], [0.49, 7.81, 32.26], [1.29, 6.1, 30.61], [0.83, 11.19, 53.76], [1.65, 9.5, 52.1], [0.83, 11.19, 50.45], [1.58, 9.5, 47.12], [0.76, 11.18, 45.46], [1.58, 9.5, 43.8], [0.78, 11.17, 40.53], [1.59, 9.49, 38.87], [0.78, 11.17, 37.21], [1.58, 9.43, 33.91], [0.74, 11.12, 32.28], [1.55, 9.45, 30.59], [3.55, 9.53, 53.76], [4.37, 7.85, 52.1], [3.55, 9.53, 50.45], [4.3, 7.84, 47.12], [3.48, 9.53, 45.46], [4.3, 7.84, 43.8], [3.5, 9.52, 40.53], [4.31, 7.83, 38.87], [3.5, 9.52, 37.21], [4.29, 7.78, 33.9], [3.48, 9.47, 32.24], [4.3, 7.78, 30.58], [3.01, 2.92, 53.76], [3.82, 1.24, 52.1], [3.01, 2.92, 50.45], [3.76, 1.23, 47.12], [2.94, 2.91, 45.46], [3.76, 1.23, 43.8], [2.95, 2.9, 40.53], [3.77, 1.22, 38.87], [2.95, 2.9, 37.21], [3.74, 1.16, 33.94], [2.92, 2.85, 32.29], [3.74, 1.18, 30.62], [0.02, 1.27, 53.76], [-1.08, 11.16, 52.1], [0.02, 1.27, 50.45], [-1.14, 11.15, 47.12], [-0.05, 1.26, 45.46], [-1.14, 11.15, 43.8], [-0.04, 1.25, 40.53], [-1.13, 11.14, 38.87], [-0.04, 1.25, 37.21], [-1.16, 11.07, 33.93], [-0.06, 1.2, 32.28], [-1.15, 11.12, 30.61], [3.28, 6.23, 53.76], [4.1, 4.54, 52.1], [3.28, 6.23, 50.45], [4.03, 4.54, 47.12], [3.21, 6.22, 45.46], [4.03, 4.54, 43.8], [3.22, 6.21, 40.53], [4.04, 4.53, 38.87], [3.23, 6.21, 37.21], [4.02, 4.49, 33.93], [3.2, 6.15, 32.24], [4.04, 4.45, 30.62], [0.29, 4.57, 53.76], [1.1, 2.89, 52.1], [0.29, 4.57, 50.45], [1.04, 2.88, 47.12], [0.22, 4.57, 45.46], [1.03, 2.88, 43.8], [0.23, 4.56, 40.53], [1.05, 2.88, 38.87], [0.23, 4.56, 37.21], [1.02, 2.82, 33.95], [0.22, 4.5, 32.28], [1.03, 2.81, 30.63]], "largest_force_eV_per_A": 0.025}, "run_times": ["structure search with the learned potential PET-MAD and D3 (196 atoms): 294 s on 16 vCPUs (AMD EPYC).", "r²SCAN+rVV10 potentials and edges of a bulk crystal in our DFT code, 2 runs (4 to 6 atoms): 5 s each on 16 vCPUs (AMD EPYC).", "HSE06 band edges of a bulk crystal in our DFT code, 2 runs (4 to 6 atoms): 9 s each on 16 vCPUs (AMD EPYC).", "r²SCAN+rVV10 relaxation of a slab in our DFT code, 3 runs (84 to 196 atoms): 145 to 1,594 s each on 16 vCPUs (Intel Xeon).", "r²SCAN+rVV10 single point of a slab in our DFT code, 3 runs (84 to 196 atoms): 49 to 638 s each on 16 vCPUs (Intel Xeon)."]}